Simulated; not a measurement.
{"reaction": "Rh(acac)(cod) + SiH(CH3)3 → RhH(cod) + Si(CH3)3(OC(CH3)(CHC(CH3)(O)))", "what": "Exchange of ligands in the gas: acac on Rh changes places with H on the Si of SiH(CH3)3.", "abbreviations": {"acac": "acetylacetonate, C5H7O2", "cod": "1,5-cyclooctadiene, C8H12"}, "about": "One reaction of two uncharged molecules in the gas. The first is a precursor for atomic layer or chemical vapour deposition, a fragment of one or the product of its earlier exchanges, and the other a co-reactant, etchant, by-product or radical that it may meet. Such reactions run where doses overlap, and are only analogues of those on a surface. The reaction was listed by rule, so the same pair may react faster in another way, and its molecules may never have been made. Each is taken as a monomer, though some, such as BH3 and many of Al's, dimerise. Formulas show which atoms are joined, and no multiple bonds.", "method": {"program": "PySCF 2.15.1, in Gaussian basis sets with density fitting. Elements beyond Kr have scalar-relativistic core potentials, and lighter ones no relativity.", "search": "The learned potential OrbMol-v2 searched each molecule's shapes, conformers and spins. It sought the path from random guesses with the bonds half made, and by drawing the free molecules together, and followed each saddle down on both sides. Isomers of one complex are taken to interconvert freely.", "structures": "The lowest few forms of each molecule and the lowest path's saddles were relaxed in ωB97X-D3(BJ), in def2-TZVP with def2-SVP on C and H. So were that path's intermediates, and the reactants' complex and the deepest one where the potential binds them by over 34 kJ/mol, in one whole spin. That functional also gave the harmonic vibrations (by finite differences), the dipoles, the Mayer bond orders and the Hirshfeld charges, whose free atoms are spherical, spin-restricted Hartree–Fock ones.", "energies": "Single points on those structures in def2-TZVPD, with no counterpoise correction. ωB97M-V is the main method, and each molecule has the spin that is lowest in it. Open shells are unrestricted, and so is a singlet saddle, pair's complex or molecule with a partly filled d shell, where ωB97X-D3(BJ) finds that lower. Those states were tested for stability only in that functional, from which the others start. The d⁰ molecules of Cr, Ru and Os were tested too, unless a doubt says otherwise, but are taken as open shells only where all four functionals prefer that by 8 kJ/mol or more, since exact exchange favours it. Other singlet molecules are restricted and untested. r²SCAN has no exact exchange, and usually puts barriers too low. Spin–orbit coupling is left out, but for the levels of free O, OH and halogen atoms, which are from separate first-order PBE0 runs in our DFT code.", "thermal_terms": "Ideal gases at 1 bar, of rigid rotors with unscaled harmonic vibrations, each in one conformer. The entropy of modes under about 100 cm⁻¹ is damped by Grimme's formula. All the methods share these terms.", "rates": "Transition-state theory from the free reactants over each saddle, with Eckart's tunnelling. That is in series with their meeting, as hard spheres 5 Å across, and with the products' parting, by detailed balance with such a meeting (or for a single product, with its falling apart at kT/h). They're forward rates, in the limit of high pressure, with any complex in a steady state. An error of 10 kJ/mol changes one eightfold at 300 °C. The shared entropies' error can be tenfold too, and isn't in the spread."}, "known_errors": ["Against measurements on small molecules, ωB97M-V missed three of our five marks. Its reaction enthalpies are off by 7 kJ/mol on average (8%) in 27 cases with no transition metal, which passed, and by 20 (24%) in 14 with one, which missed. Its 16 rates of abstraction are off threefold on average, which passed. Its 12 other rates are off twentyfold, and their changes between like cases by 106%, which missed. The worst are its only two of transition metals: Ti(NMe2)4 with NH3 is ten million times too slow, for no known reason, and Fe(CO)4 with H2, which changes spin, 20,000 times too fast. Its 20 activation energies are off by 7 kJ/mol (42%), which missed. In that order CCSD(T), which lacks that Ti case, is off by 6%, 16%, elevenfold, eightfold and 21%. Four more cases have no calculated rate. Nearly all the rates are of silanes and germanes, and none is of Mo, W, Ru, Rh or Ir, nor of an exchange between centres, a silylation, an addition to an oxo or a transfer of O.", "In 47 random cases with a rate, most of them small, a separate search from other random starts gave one over ten times higher in 1 (2%), by 300,000 times, and over ten times lower in 2.", "DFT refines only the potential's lowest saddle for a stage, unless that fails. "], "molecules": {"Rh(acac)(cod)": {"spin": "singlet", "reacting_bonds": ["Rh–O 2.05 Å, order 0.35; summed over that group's 2 donor atoms, 0.70"], "charges_e": ["Rh +0.34"], "dipole_D": 0.47, "symmetry_number": 2}, "SiH(CH3)3": {"spin": "singlet", "reacting_bonds": ["Si–H 1.49 Å, order 0.94"], "charges_e": ["Si +0.36"], "dipole_D": 0.64, "symmetry_number": 3}, "RhH(cod)": {"spin": "singlet", "reacting_bonds": ["Rh–H 1.59 Å, order 0.89"], "charges_e": ["Rh +0.26"], "dipole_D": 2.25, "symmetry_number": 1}, "Si(CH3)3(OC(CH3)(CHC(CH3)(O)))": {"spin": "singlet", "reacting_bonds": ["Si–O 1.68 Å, order 1.01"], "charges_e": ["Si +0.45"], "dipole_D": 4.16, "symmetry_number": 1}}, "reaction_enthalpy_at_298_K_kJ_mol": {"ωB97M-V": 125.3, "PW6B95-D3(BJ)": 125.5, "PBE0-D3(BJ)": 127.2, "r²SCAN-D4": 140.3, "range": "15.0 kJ/mol, 12% of their mean size", "signs": "agree"}, "of_which_zero_point_kJ_mol": -5.0, "reaction_entropy_at_298_K_J_mol_K": 42.8, "ωB97M-V_reaction_free_energy_at_1_bar_kJ_mol": {"100 °C": 109.6, "200 °C": 105.7, "300 °C": 101.9, "400 °C": 98.0}, "paths": [{"whole_spin": "singlet", "tries": 208, "path": "The lowest found. A lower one may exist.", "stages": [{"saddle_between": "the reactants' complex and the products' complex, by descents in DFT", "imaginary_mode_cm-1": "116i", "enthalpy_over_the_free_reactants_at_298_K_kJ_mol": {"ωB97M-V": 89.5, "PW6B95-D3(BJ)": 87.1, "PBE0-D3(BJ)": 90.0, "r²SCAN-D4": 89.7, "range": "2.9 kJ/mol, 3% of their mean size", "signs": "agree"}, "of_which_zero_point_kJ_mol": 3.4, "entropy_at_298_K_J_mol_K": -179.7, "parting": ["Rh–O 2.11 Å, order 0.30; summed over that group's 2 donor atoms, 0.38", "Si–H 1.62 Å, order 0.56"], "forming": ["Rh–H 1.67 Å, order 0.39", "Si–O 2.12 Å, order 0.39; summed over that group's 2 donor atoms, 0.42"], "other_bonds_between_the_two": ["Rh–Si 2.83 Å, order 0.20"], "charge_on_the_first_reactants_atoms_e": 0.09, "structure_Å": "Rh 0.00 0.00 0.00; C 2.47 -1.62 -3.30; H 2.69 -2.68 -3.46; H 3.23 -1.20 -2.61; H 2.55 -1.07 -4.25; C 1.11 -1.38 -2.69; O 0.80 -0.16 -2.52; C 0.29 -2.49 -2.39; H 0.59 -3.46 -2.78; C -0.89 -2.43 -1.62; C -1.80 -3.63 -1.57; H -2.77 -3.34 -1.99; H -1.41 -4.49 -2.13; H -1.98 -3.92 -0.52; O -1.25 -1.44 -0.91; C 1.55 1.19 0.74; H 1.92 1.79 -0.10; C 0.33 1.59 1.32; H -0.15 2.49 0.90; C -0.15 1.24 2.71; H 0.34 1.89 3.46; H -1.23 1.47 2.75; C 0.06 -0.25 3.05; H 1.04 -0.41 3.52; H -0.69 -0.56 3.80; C -0.07 -1.12 1.82; H -1.00 -1.70 1.73; C 1.01 -1.54 1.04; H 0.87 -2.44 0.42; C 2.46 -1.13 1.25; H 3.00 -1.41 0.33; H 2.92 -1.71 2.07; C 2.61 0.38 1.49; H 3.61 0.70 1.15; H 2.57 0.61 2.56; C -2.67 1.52 -1.74; H -3.40 1.77 -2.52; H -2.52 2.41 -1.10; H -3.10 0.73 -1.11; Si -1.02 0.92 -2.47; H -0.33 1.25 -1.05; C -1.68 -0.26 -3.79; H -2.36 -1.02 -3.37; H -2.30 0.38 -4.44; H -0.92 -0.75 -4.41; C -0.23 2.38 -3.34; H 0.00 3.20 -2.63; H -0.93 2.78 -4.09; H 0.70 2.10 -3.85"}], "lowest_complexes_found": [{"what": "the products' complex", "enthalpy_over_the_free_reactants_at_298_K_kJ_mol": {"ωB97M-V": 16.8, "PW6B95-D3(BJ)": 21.5, "PBE0-D3(BJ)": 20.7, "r²SCAN-D4": 22.3, "range": "5.5 kJ/mol, 27% of their mean size", "signs": "agree"}, "entropy_at_298_K_J_mol_K": -172.9, "parting": ["Rh–O 2.92 Å, order 0.03; summed over that group's 2 donor atoms, 0.09", "Si–H 3.35 Å, order 0.00"], "forming": ["Rh–H 1.57 Å, order 0.83", "Si–O 1.67 Å, order 1.01"], "charge_on_the_first_reactants_atoms_e": -0.08}]}], "rates": {"°C": [100, 200, 300, 400], "log10_rate_constant_cm3_per_molecule_and_s": {"ωB97M-V": [-28.5, -25.8, -24.0, -22.8], "PW6B95-D3(BJ)": [-28.1, -25.5, -23.8, -22.6], "PBE0-D3(BJ)": [-28.5, -25.8, -24.1, -22.8], "r²SCAN-D4": [-28.5, -25.8, -24.0, -22.8], "range": [0.4, 0.3, 0.3, 0.2]}, "ωB97M-V_log10_chance_per_collision": [-18.9, -16.3, -14.6, -13.3], "ωB97M-V_limited_at_300_°C_by": "a saddle", "ωB97M-V_tunnelling_factor_at_the_highest_saddle": [1.0, 1.0, 1.0, 1.0]}, "run_times": ["search over shapes, conformers and spins, with the learned potential OrbMol-v2, 2 runs (27 to 35 atoms): 163 to 201 s each on 16 vCPUs (AMD EPYC).", "ωB97X-D3(BJ) relaxations and vibrations, and single points in four functionals, in PySCF (35 atoms): 6,096 s on 16 vCPUs (AMD EPYC).", "search over shapes, conformers and spins, with the learned potential OrbMol-v2, 2 runs (14 to 22 atoms): 17 to 60 s each on 4 vCPUs (Intel Xeon).", "ωB97X-D3(BJ) relaxations and vibrations, and single points in four functionals, in PySCF (14 atoms): 213 s on 4 vCPUs (AMD EPYC).", "ωB97X-D3(BJ) relaxations and vibrations, and single points in four functionals, in PySCF, 2 runs (22 to 27 atoms): 1,527 to 2,728 s each on 8 vCPUs (AMD EPYC).", "search for a reaction's path, with the learned potential OrbMol-v2 (49 atoms): 7,663 s on 16 vCPUs (AMD EPYC).", "ωB97X-D3(BJ) saddle search and vibrations, and single points in four functionals, in PySCF (49 atoms): 37,943 s on 32 vCPUs (AMD EPYC).", "ωB97X-D3(BJ) relaxation of a complex, its vibrations, and single points in four functionals, in PySCF (49 atoms): 19,675 s on 32 vCPUs (AMD EPYC).", "search for a reaction's path, with the learned potential OrbMol-v2 (49 atoms): 4,710 s on 32 vCPUs (AMD EPYC)."]}